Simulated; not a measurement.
{"title": "Diffusion of Be through ordered TiAlN₂, as an interstitial", "series": ["Be in conducting nitrides, between the sites", "Guests in ordered TiAlN₂, between the sites"], "method": "Plane-wave PAW DFT in our DFT code, in a neutral periodic cell of the ideal crystal, of fixed size, at 0 K, with no zero-point energy or spin–orbit coupling. The learned potential PET-OMat-S 1.0 proposed starting structures, and gives none of the values. r²SCAN relaxed them with quicker settings: a 2×2×2 k-mesh, a smearing of 0.2 eV, coarser grids, larger cores for a host's late metals, and plane waves that fade out around 390 eV. r²SCAN's energies are single points at those structures, on a 6×6×6 mesh (interpolated from a coarser one) with that cutoff at 510 eV and a search for lower electronic and magnetic states, and are extrapolated from a smearing of 0.1 eV to none. PBEsol, RPBE and optB86b-vdW gave single points on the coarse mesh, with spin only where r²SCAN has moments and with those structures stretched to each one's own lattice, and take r²SCAN's correction for the mesh.", "search": "The potential found 8 forms and tried 30 paths between them. r²SCAN then made 7 relaxations, screened the saddles that could matter by single points, and made 3 climbing-image elastic bands, from bent starts. No saddle's vibrations were calculated. The search lets the guest push out a host atom that stays near, but adds no other defect to the ideal crystal. This is diffusion through the perfect lattice, while in a real film grain boundaries are often much faster.", "definitions": "The migration barrier is the highest saddle of the lowest path found on which the guest can travel without end, over the defect's lowest form. The highest saddle over the guest's own element is the solution energy plus the barrier. The guest comes from hexagonal close-packed Be. A relaxation volume is by how much the defect would swell the crystal at a fixed shape (which the bulk modulus also assumes), and directions are on the conventional cell's three axes.", "known_errors": "Interstitials' barriers in compounds haven't been checked against measurements. In tests, a final mesh 1.6 times as dense moved 9 barriers by 0.01 eV on average (0.4% of their size, and 0.03 eV at most), and 21 vacancies' formation energies by 0.03 eV on average (1.4% of their size, and 0.13 eV at most). Cells of twice the size moved 14 barriers by 0.09 eV on average (3.0% of their size, and 0.39 eV at most), and 12 vacancies' formation energies by 0.07 eV on average (2.3% of their size, and 0.29 eV at most). VASP in our DFT code's place moved 7 barriers by 0.01 eV on average (0.3% of their size, and 0.02 eV at most), and 4 vacancies' formation energies by 0.01 eV on average (0.3% of their size, and 0.02 eV at most). The search can miss a lower path or form. Of 53 routes that a test searched again, twice as hard and with other potentials, 4 ended with a saddle or a resting form over 0.1 eV lower, and 2 with one that much higher, by up to 23% of the barrier. ", "host": {"name": "ordered TiAlN₂", "structure": "rock salt with its two metals in the γ-LiFeO₂ order, as a model of the random alloy", "space_group": "I4_1/amd (141)", "r²SCAN lattice constants, Å": [4.155, 4.155, 8.316], "r²SCAN bulk modulus, GPa": 278, "supercell": "128 sites, at least 11.75 Å from their images", "formation energy, eV per atom": {"r²SCAN": -1.56, "PBEsol": -1.51, "RPBE": -1.14, "optB86b-vdW": -1.54}, "r²SCAN mean Bader charges, e": {"Ti": 1.85, "Al": 2.54, "N": -2.19}}, "values": {"migration barrier, eV": {"r²SCAN": 1.49, "PBEsol": 1.5, "RPBE": 1.35, "optB86b-vdW": 1.41}, "solution energy, eV": {"r²SCAN": 4.59, "PBEsol": 4.13, "RPBE": 4.09, "optB86b-vdW": 4.15}, "highest saddle over the guest's own element, eV": {"r²SCAN": 6.07, "PBEsol": 5.64, "RPBE": 5.44, "optB86b-vdW": 5.56}, "directions": "That barrier is for travel along [0 0 1] or any equivalent.", "migration barrier in all three dimensions, eV": {"r²SCAN": 1.74, "PBEsol": 1.78, "RPBE": 1.55, "optB86b-vdW": 1.68}, "agreement": "r²SCAN, PBEsol, RPBE and optB86b-vdW put the migration barrier from 1.35 to 1.50 eV, a spread of 10% of r²SCAN's value."}, "rates": {"about": "Each is log₁₀ of a rate in s⁻¹, as ν exp(−E/kT) with that functional's energy. ν is 14 THz, the frequency in a sine-shaped well of the limiting hop's r²SCAN height, length and mass. That leaves out the entropy and the number of equivalent hops, which can add two or more decades, and an error of 0.1 eV is 0.75 decades at 400 °C.", "one interstitial's passages over the highest saddle": {"100 °C": {"r²SCAN": -6.9, "PBEsol": -7.1, "RPBE": -5.0, "optB86b-vdW": -6.0}, "400 °C": {"r²SCAN": 2.0, "PBEsol": 1.9, "RPBE": 3.1, "optB86b-vdW": 2.5}, "800 °C": {"r²SCAN": 6.2, "PBEsol": 6.1, "RPBE": 6.8, "optB86b-vdW": 6.5}}}, "the lowest form, in r²SCAN": {"form": "The guest lies off the sites, 1.74 Å from the nearest.", "guest's nearest atoms' distances, Å": {"N": [1.67, 1.67, 1.74, 1.74], "Al": [2.09, 2.09], "Ti": [2.1, 2.1]}, "guest's Bader charge, e": 1.65, "guest's Bader volume, Å³": 1.3, "guest's moment, μB": 0.0, "relaxation volume, Å³": 9.2, "atoms around the guest (x y z from it, Å)": "N 1.03 -0.98 -0.89; N -1.03 -0.98 0.89; N 0.97 0.98 1.06; N -0.97 0.98 -1.06; Al 1.25 -1.21 1.17; Al -1.25 -1.21 -1.17; Ti -1.21 1.19 1.23; Ti 1.21 1.19 -1.23; N 1.05 -1.04 3.04; N -1.05 -1.04 -3.04; Al 1.04 1.03 3.11; Al -1.04 1.03 -3.11; Ti -1.04 -1.04 3.11; Ti 1.04 -1.04 -3.12; Al 1.04 3.12 1.03; Al -1.04 3.12 -1.03; N -1.05 3.15 0.94; N 1.05 3.16 -0.95; N 3.16 -1.05 0.94; N -3.16 -1.05 -0.94; Ti -1.04 -3.13 1.04; Ti 1.04 -3.13 -1.04"}, "the highest saddle, in r²SCAN": {"on a hop in which": "the guest moves 2.08 Å", "guest's nearest atoms' distances, Å": {"N": [1.59, 1.59], "Al": [1.94]}, "guest's Bader charge, e": 1.63, "guest's Bader volume, Å³": 1.5, "guest's moment, μB": 0.0, "relaxation volume, Å³": 11.5, "atoms around the guest (x y z from it, Å)": "N 0.73 -1.41 0.10; N -1.41 0.73 -0.10; Al 1.37 1.38 0.00; Ti -1.47 -1.46 0.00; N 0.79 0.81 -1.75; N 0.81 0.79 1.75; Ti 0.81 -1.30 -2.07; Al -1.32 0.80 -2.06; Al 0.80 -1.31 2.06; Ti -1.30 0.80 2.07; N -1.29 -1.29 -2.17; N -1.29 -1.29 2.17; Ti -1.30 2.90 0.00; Ti 2.91 -1.29 0.00; N 3.08 0.85 -0.11; N 0.85 3.08 0.11; Al 0.80 -3.38 0.00; Al -3.38 0.80 0.00"}, "path": {"about": "Energies here are r²SCAN's with the quicker settings, over form A, which is the lowest with the final ones. These hops can be repeated without end, and each round advances the guest by 2.08 Å along [0 0 1] on average.", "forms": {"A": {"energy, eV": 0.0, "form": "The guest lies off the sites, 1.74 Å from the nearest."}}, "hops": [{"from": "A", "to": "A", "in which": "the guest moves 2.08 Å", "top, eV": 1.47}]}, "run_times": ["r²SCAN relaxation of the perfect supercell, in our DFT code (128 atoms): 61 s on 16 vCPUs (AMD EPYC).", "r²SCAN single points at the full cutoff, on the fine mesh with a search for lower electronic states, and on the coarse mesh, in our DFT code (128 atoms): 960 s on 16 vCPUs (AMD EPYC).", "single points in PBEsol, RPBE, optB86b-vdW, in our DFT code (128 atoms): 77 s on 8 vCPUs (AMD EPYC).", "relaxations of a reference crystal or molecule in each functional, in our DFT code, 10 runs (1 to 8 atoms): 6 to 107 s each on 8 vCPUs (AMD EPYC, Intel Xeon).", "a search for forms and paths with the learned potential PET-OMat-S 1.0, which only proposes structures (129 atoms): 603 s on 8 vCPUs (Intel Xeon).", "a stretch of the search for the lowest path, which is many r²SCAN relaxations and elastic bands, in our DFT code (129 atoms): 72 s on one H100.", "r²SCAN single points at the full cutoff, on the fine mesh with a search for lower electronic states, and on the coarse mesh, in our DFT code, 3 runs (129 atoms): 60 to 66 s each on one H100.", "single points in PBEsol, RPBE, optB86b-vdW, in our DFT code (129 atoms): 23 s on one H100."]}